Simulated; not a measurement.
{"formula": "Y3Ir5B2", "space_group": "P4/mbm", "property": "orbital make-up of the electronic states", "method": {"name": "r²SCAN, with Löwdin's projections of the states", "program": "our DFT code", "known_error": "In our tests on 61 crystals, our DFT code and VASP agreed within 0.05 eV on a centre and 1 point on a share nine times in ten, but another choice of orbitals often changes a share by 10 to 60% of itself, and typically moves a centre by 0.1 eV, or by 0.3 for an early metal's d and 0.7 for a metal's p."}, "notes": ["Our DFT code projects the states on free atoms' orbitals, made orthogonal by Löwdin's method, and our own script averages over energy, so counts and shares are approximate.", "A shell's centre is the mean energy of the middle 80% of its filled states, over all its element's atoms, and its marks are the means around their 10% and 90% points. Its count includes its share of the bonds, so a formally empty shell has one too.", "Energies are from the Fermi level, and states are counted down to −12 eV, or −17 for Y 4d and B 2p. A shell may have gaps between its marks, so its centre is a mean and needn't be a level. Weight in a distant band can pull a mark far out, and the centre too.", "Densities of states are of both spins, and are converged to about 5%, except beside narrow peaks and in dips. Those at the Fermi level are averaged over about 0.1 eV, so beside a steep edge they take in its tail.", "The rest of the states lies in shells that aren't named, such as most elements' outer s, or in no orbital, as between the atoms. Most metals' empty p shells aren't projected on, so their neighbours' counts and shares take in part of that weight.", "The d shell of Y is wide enough to take in part of the neighbours' states, so its weight in the filled states and at the Fermi level can be too high.", "These states are calculated without spin–orbit coupling, which would split Ir 5d."], "values": {"filled_shells": {"Y 4d": {"electrons_per_atom": 2.1, "centre_eV": -2.8, "lower_mark_eV": -5.9, "upper_mark_eV": -0.7}, "Ir 5d": {"electrons_per_atom": 7.9, "centre_eV": -3.11, "lower_mark_eV": -5.7, "upper_mark_eV": -1.4}, "B 2p": {"electrons_per_atom": 2.5, "centre_eV": -4.88, "lower_mark_eV": -6.9, "upper_mark_eV": -1.2}}, "states_at_the_fermi_level_per_eV_per_atom": 0.23, "mean_states_per_eV_per_atom_in_ranges_from_the_fermi_level": {"−1.5 to 0 eV": 0.54, "−0.3 to 0 eV": 0.29, "0 to 0.3 eV": 0.18, "0 to 1.5 eV": 0.42}, "shares_at_the_fermi_level_percent": {"Ir 5d": 47, "Y 4d": 21, "B 2p": 10, "the rest": 22}, "states_at_the_fermi_level_per_eV_per_atom_of_its_element": {"Y 4d": 0.17, "Ir 5d": 0.22, "B 2p": 0.11}}, "structure": {"cell": {"a": 9.932, "c": 3.196}, "sites": [["Y", "2a", 0, 0, 0], ["Y", "4g", 0.1773, 0.6773, 0], ["Ir", "2c", 0, 0.5, 0.5], ["Ir", "8j", 0.0697, 0.2334, 0.5], ["B", "4g", 0.3817, 0.8817, 0]], "relaxed_in": "r²SCAN", "starting_structure": "a guess, made by putting other elements into a known structure and scaling its cell"}, "ground_state": {"method": "r²SCAN", "program": "our DFT code", "energy_above_hull_meV_per_atom": 62, "magnetic_order": "none"}, "notes_on_the_results": {"notes": ["Within 1.5 eV of the Fermi level the density of states, per eV and atom and averaged over about 0.1 eV, is highest (1.18) at the lower end of that range. Within 1.5 eV of the Fermi level it is lowest (0.16) at +0.35 eV."]}, "run_times": {"this_property": ["Our DFT code, r²SCAN single point with density of states (20 atoms, 176 k-points, 1,029-point k-mesh for the density of states): 64 s on 16 vCPUs (Intel Xeon)."]}}